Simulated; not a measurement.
{"material": "P6₃/mmc InSe(0001) on I4/mmm K₂HgO₂(110)", "family": "junctions of semiconductors and insulators", "design": {"substrate": "K2HgO2", "film": "InSe", "fit": 1}, "method": "One abrupt interface between two stoichiometric slabs in vacuum, at 0 K, with the film strained to the substrate. Indices are on the axes of each space group's standard setting. Each crystal was relaxed beforehand in r²SCAN+rVV10 in VASP. The learned potential PET-MAD ranked its faces and endings, and with D3 chose the arrangement, and but for magnetic metals and some other magnets set the film's thinning and inner displacements and each slab's far face, which DFT holds as they are. r²SCAN+rVV10 in our DFT code (PAW, 480 eV, dipole correction) relaxed up to 6 Å on each side of the interface, and the same atoms of each slab alone, for up to three pairs of endings. The values are those of the pair with the highest work of separation less the cost of its two cuts, which is the potential's less what the bare slabs gain in DFT. Band edges are those of the unstrained bulk crystals in HSE06, plus any spin–orbit shift from r²SCAN in VASP, lined up by the atoms' potentials in each slab's middle, and followed to the interface along any field there.", "check_against_measurements": {"summary": "The valence offsets were compared with published measurements on 103 pairs, whatever face was measured, and the conduction offsets on 40, many of them derived from measured gaps. They were 0.91 and 0.93 eV off (root mean square). Half of the valence offsets were within 0.38 eV, but 19 missed by over 1 eV, and the worst by 3.9 eV. Sorted afterwards, those with a face that is said to be made neutral by a partly filled plane, or with a warning of a field, did no better than predicting no change, and those with a gap of over 6 eV were about 1.2 eV off. The work and the dipole are unchecked. About a fifth of the library was added after this comparison: most of its magnets, ordered alloys and semimetals, every crystal of over 24 atoms, and those with Pr, Nd or a noble gas.", "properties": {"valence offset": {"bar": "missed, with a mean error in a change of 0.92 eV, against a bar of 0.35 and 1.76 for predicting no change", "least_change_taken_as_resolved": "0.95 eV"}, "conduction offset": {"bar": "missed, with a mean error in a change of 0.70 eV, against a bar of 0.35 and 1.42 for predicting no change", "least_change_taken_as_resolved": "0.95 eV"}}}, "known_limit": "Our DFT code often warns that a k-mesh, which is shifted off Γ, lacks the crystal's symmetry. For 107 bulk crystals with that warning, the HSE06 gaps were within 0.1 eV of VASP's. Its effect on the slabs is untested.", "warnings": ["Nothing tests how far the two crystals would react in time, or whether this interface could be grown. Other faces, endings or oxygen contents can give very different values."], "substrate": {"formula": "K2HgO2", "space_group": "I4/mmm", "lattice_lengths_A": [3.856, 3.856, 13.988], "face": "(110)", "cells_in_the_ending": 1, "outer_planes_before_relaxing": "K₂HgO₂, K₂HgO₂ at 2.7 Å", "on_the_relaxed_bare_face": "each element's outermost atom lies at a depth of 0.0 Å for K, 0.0 Å for Hg and 0.1 Å for O", "hse06_gap_eV": 3.29, "r2scan_rvv10_gap_without_spin_orbit_coupling_eV": 2.36, "spin_orbit_coupling_included": true, "bare_ionisation_energy_eV": 5.08, "bare_electron_affinity_eV": 1.79}, "film": {"formula": "InSe", "space_group": "P6_3/mmc", "lattice_lengths_A": [4.026, 4.026, 16.911], "face": "(0001)", "cells_in_the_ending": 1, "outer_planes_before_relaxing": "Se, In at 1.3 Å", "on_the_relaxed_bare_face": "each element's outermost atom lies at a depth of 0.0 Å for Se and 1.2 Å for In", "note": "The lattice lengths are the unstrained crystal's, and the bare levels the strained film's.", "hse06_gap_eV": 1.12, "r2scan_rvv10_gap_without_spin_orbit_coupling_eV": 0.81, "spin_orbit_coupling_included": true, "bare_ionisation_energy_eV": 5.7, "bare_electron_affinity_eV": 4.58}, "fit": "8 cells of InSe(0001) on 3 of K₂HgO₂(110), with [1-540] along [3-3-1], in 114.4 Å² and 201 atoms; the film is strained by +1.6% and +0.3% in the plane and −0.5% along its normal", "values": {"valence_offset_eV": -0.26, "conduction_offset_eV": -2.42, "work_of_separation_J_per_m2": 0.25, "shortest_distance_across_A": 3.34, "interface_dipole_eV": 0.36, "alignment": "staggered (type II), with the lower conduction edge in InSe and the higher valence edge in K₂HgO₂"}, "standard_errors": {}, "definitions": {"valence_offset_eV": "The film's valence edge less the substrate's.", "conduction_offset_eV": "The film's conduction edge less the substrate's.", "work_of_separation_J_per_m2": "The energy to part the interface into two relaxed slabs, with the film still strained.", "shortest_distance_across_A": "The shortest distance between an atom of the substrate and one of the film.", "interface_dipole_eV": "How far joining raises the film's levels against the substrate's, from where a common vacuum level puts them."}, "search": ["the learned potential PET-MAD, with D3's dispersion, relaxed 32 placings, and has a work of separation of 0.31 J/m² for this one", "K₂HgO₂ ends, before relaxing and in one cell of its face, in K₂HgO₂, K₂HgO₂ at 2.7 Å", "InSe ends, before relaxing and in one cell of its face, in Se, In at 1.3 Å"], "other_endings": [], "bonding": "shortest distance across 3.34 Å (Se–Hg, the film's atom first); contacts within 1.17 times their covalent radii and 0.7 Å of both atoms' shortest: Se–K 5.2 per nm² at 3.43–3.76 Å", "structure": {"cell_A": [[-8.18, -6.994, 0.0], [8.18, -6.994, 0.0], [0.0, 0.0, 56.0]], "symbols": "K K Hg O O K K Hg O O K K Hg O O K K Hg O O K K Hg O O K K Hg O O K K Hg O O K K Hg O O K K Hg O O K K Hg O O K K Hg O O K K Hg O O K K Hg O O K K Hg O O K K Hg O O K K Hg O O K K Hg O O K K Hg O O K K Hg O O K K Hg O O K K Hg O O Se In In Se Se In In Se Se In In Se Se In In Se Se In In Se Se In In Se Se In In Se Se In In Se Se In In Se Se In In Se Se In In Se Se In In Se Se In In Se Se In In Se Se In In Se Se In In Se Se In In Se Se In In Se Se In In Se Se In In Se Se In In Se Se In In Se Se In In Se Se In In Se", "substrate_atoms": 105, "positions_from_the_learned_potential_A": [[-2.72, -2.42, 7.13], [0.0, -4.58, 7.13], [2.73, -7.0, 7.16], [-2.73, -5.03, 7.17], [0.0, -1.97, 7.17], [0.0, -2.39, 9.89], [-2.73, -4.6, 9.89], [0.0, -6.99, 9.85], [-0.01, -5.02, 9.84], [5.45, -8.97, 9.85], [-2.73, -2.38, 12.61], [-0.0, -4.62, 12.61], [-2.73, -6.99, 12.61], [-2.73, -5.01, 12.61], [-0.0, -1.99, 12.61], [-0.0, -2.38, 15.33], [-2.73, -4.62, 15.33], [-0.0, -6.99, 15.33], [0.0, -5.01, 15.33], [5.45, -8.98, 15.33], [-2.73, -2.38, 18.06], [-0.0, -4.62, 18.06], [-2.73, -6.99, 18.06], [-2.73, -5.01, 18.06], [-0.0, -1.99, 18.06], [-0.0, -2.41, 20.79], [-2.72, -4.6, 20.8], [0.0, -7.0, 20.83], [-0.0, -5.03, 20.81], [5.45, -8.97, 20.8], [-2.73, -2.42, 23.57], [-0.0, -4.58, 23.61], [-2.71, -7.0, 23.47], [-2.73, -5.03, 23.46], [-0.01, -1.98, 23.44], [2.73, -2.42, 7.13], [-2.73, -11.57, 7.13], [-8.18, -7.0, 7.16], [2.72, -5.03, 7.17], [-2.72, -8.97, 7.17], [-2.73, -9.38, 9.89], [2.73, -4.6, 9.89], [5.46, -6.99, 9.85], [5.45, -5.02, 9.84], [-5.45, -8.97, 9.85], [2.73, -2.38, 12.61], [-2.73, -11.61, 12.61], [2.73, -6.99, 12.61], [2.73, -5.01, 12.61], [-2.73, -8.98, 12.61], [-2.73, -9.37, 15.33], [2.73, -4.62, 15.33], [5.45, -6.99, 15.33], [5.45, -5.01, 15.33], [-5.45, -8.98, 15.33], [2.73, -2.38, 18.06], [-2.73, -11.61, 18.06], [2.73, -6.99, 18.06], [2.73, -5.01, 18.06], [-2.73, -8.98, 18.06], [-2.72, -9.4, 20.79], [2.72, -4.61, 20.8], [5.45, -7.0, 20.81], [5.44, -5.03, 20.8], [-5.45, -8.97, 20.79], [2.73, -2.41, 23.54], [-2.73, -11.58, 23.56], [2.72, -7.0, 23.49], [2.72, -5.02, 23.46], [-2.72, -8.97, 23.45], [0.0, -9.41, 7.13], [2.73, -11.57, 7.13], [-2.72, -7.0, 7.16], [-0.0, -12.02, 7.17], [2.73, -8.97, 7.17], [2.73, -9.38, 9.89], [-0.0, -11.6, 9.89], [-5.45, -6.99, 9.85], [-5.46, -5.02, 9.84], [0.0, -8.97, 9.85], [0.0, -9.37, 12.61], [2.73, -11.61, 12.61], [0.0, 0.0, 12.61], [0.0, -12.0, 12.61], [2.73, -8.98, 12.61], [2.73, -9.37, 15.33], [0.0, -11.61, 15.33], [-5.45, -6.99, 15.33], [-5.45, -5.01, 15.33], [-0.0, -8.98, 15.33], [0.0, -9.37, 18.06], [2.73, -11.61, 18.06], [0.0, 0.0, 18.06], [0.0, -12.0, 18.06], [2.73, -8.98, 18.06], [2.72, -9.39, 20.8], [-0.01, -11.59, 20.79], [-5.45, -7.0, 20.8], [-5.46, -5.03, 20.79], [0.0, -8.98, 20.81], [0.0, -9.42, 23.62], [2.72, -11.59, 23.53], [8.17, -7.0, 23.44], [-0.0, -12.02, 23.44], [2.72, -8.97, 23.46], [4.4, -7.04, 48.87], [6.45, -8.19, 47.62], [6.44, -8.2, 44.82], [4.4, -7.04, 43.57], [6.44, -8.2, 40.45], [4.4, -7.04, 39.2], [4.4, -7.04, 36.41], [6.44, -8.2, 35.16], [4.4, -7.04, 32.04], [6.44, -8.2, 30.8], [6.46, -8.2, 28.01], [4.44, -7.04, 26.71], [2.36, -3.54, 48.87], [4.4, -4.7, 47.62], [4.4, -4.7, 44.82], [2.35, -3.55, 43.57], [4.4, -4.7, 40.45], [2.35, -3.54, 39.2], [2.35, -3.54, 36.41], [4.4, -4.7, 35.16], [2.35, -3.55, 32.04], [4.4, -4.7, 30.8], [4.41, -4.71, 27.99], [2.36, -3.55, 26.76], [-7.87, -7.04, 48.87], [-5.82, -8.19, 47.62], [-5.83, -8.2, 44.82], [-7.87, -7.04, 43.57], [-5.83, -8.2, 40.45], [-7.87, -7.04, 39.2], [-7.87, -7.04, 36.41], [-5.83, -8.2, 35.16], [-7.87, -7.04, 32.04], [-5.83, -8.2, 30.81], [-5.82, -8.21, 28.04], [-7.85, -7.05, 26.78], [-1.73, -10.54, 48.87], [0.31, -11.69, 47.62], [0.31, -11.7, 44.82], [-1.74, -10.54, 43.57], [0.31, -11.69, 40.45], [-1.74, -10.54, 39.2], [-1.74, -10.54, 36.41], [0.31, -11.69, 35.16], [-1.74, -10.54, 32.04], [0.31, -11.7, 30.8], [0.32, -11.71, 28.01], [-1.72, -10.54, 26.75], [-3.78, -7.04, 48.87], [-1.73, -8.19, 47.62], [-1.74, -8.2, 44.82], [-3.78, -7.04, 43.57], [-1.74, -8.2, 40.45], [-3.78, -7.04, 39.2], [-3.78, -7.04, 36.41], [-1.74, -8.2, 35.16], [-3.78, -7.04, 32.04], [-1.74, -8.2, 30.79], [-1.74, -8.19, 27.98], [-3.81, -7.05, 26.74], [2.36, -10.54, 48.87], [-3.78, -4.7, 47.62], [-3.78, -4.7, 44.82], [2.35, -10.54, 43.57], [-3.78, -4.7, 40.45], [2.35, -10.54, 39.2], [2.35, -10.54, 36.41], [-3.78, -4.7, 35.16], [2.35, -10.54, 32.04], [-3.79, -4.7, 30.8], [-3.78, -4.71, 28.0], [2.35, -10.54, 26.75], [0.31, -7.04, 48.87], [2.36, -8.19, 47.62], [2.35, -8.2, 44.82], [0.31, -7.04, 43.57], [2.35, -8.2, 40.45], [0.31, -7.04, 39.2], [0.31, -7.04, 36.41], [2.35, -8.2, 35.16], [0.31, -7.04, 32.04], [2.35, -8.2, 30.78], [2.36, -8.18, 27.95], [0.3, -7.04, 26.69], [-1.73, -3.54, 48.87], [0.31, -4.7, 47.62], [0.31, -4.7, 44.82], [-1.74, -3.55, 43.57], [0.31, -4.7, 40.45], [-1.74, -3.54, 39.2], [-1.74, -3.54, 36.41], [0.31, -4.7, 35.16], [-1.74, -3.55, 32.04], [0.31, -4.7, 30.8], [0.31, -4.71, 28.0], [-1.74, -3.55, 26.74]], "relaxed_positions_A": [[-2.72, -2.42, 7.13], [0.0, -4.58, 7.13], [2.73, -7.0, 7.16], [-2.73, -5.03, 7.17], [0.0, -1.97, 7.17], [0.0, -2.39, 9.89], [-2.73, -4.6, 9.89], [0.0, -6.99, 9.85], [-0.01, -5.02, 9.84], [5.45, -8.97, 9.85], [-2.73, -2.38, 12.61], [0.0, -4.62, 12.61], [-2.73, -6.99, 12.61], [-2.73, -5.01, 12.61], [0.0, -1.99, 12.61], [0.0, -2.38, 15.33], [-2.73, -4.62, 15.33], [0.0, -6.99, 15.33], [0.0, -5.01, 15.33], [5.45, -8.98, 15.33], [-2.73, -2.38, 18.06], [0.0, -4.62, 18.06], [-2.73, -6.99, 18.06], [-2.73, -5.01, 18.06], [0.0, -1.99, 18.06], [-0.0, -2.39, 20.78], [-2.72, -4.61, 20.78], [0.0, -7.0, 20.83], [0.0, -5.03, 20.83], [5.45, -8.97, 20.82], [-2.74, -2.41, 23.53], [-0.0, -4.58, 23.56], [-2.71, -7.0, 23.47], [-2.73, -5.03, 23.49], [-0.01, -1.98, 23.47], [2.73, -2.42, 7.13], [-2.73, -11.57, 7.13], [-8.18, -7.0, 7.16], [2.72, -5.03, 7.17], [-2.72, -8.97, 7.17], [-2.73, -9.38, 9.89], [2.73, -4.6, 9.89], [5.46, -6.99, 9.85], [5.45, -5.02, 9.84], [-5.45, -8.97, 9.85], [2.73, -2.38, 12.61], [-2.73, -11.61, 12.61], [2.73, -6.99, 12.61], [2.73, -5.01, 12.61], [-2.73, -8.98, 12.61], [-2.73, -9.37, 15.33], [2.73, -4.62, 15.33], [5.45, -6.99, 15.33], [5.45, -5.01, 15.33], [-5.45, -8.98, 15.33], [2.73, -2.38, 18.06], [-2.73, -11.61, 18.06], [2.73, -6.99, 18.06], [2.73, -5.01, 18.06], [-2.73, -8.98, 18.06], [-2.72, -9.38, 20.78], [2.72, -4.62, 20.78], [5.45, -7.0, 20.82], [5.45, -5.03, 20.82], [-5.45, -8.97, 20.81], [2.73, -2.41, 23.49], [-2.73, -11.58, 23.52], [2.71, -7.0, 23.51], [2.72, -5.03, 23.51], [-2.72, -8.97, 23.49], [0.0, -9.41, 7.13], [2.73, -11.57, 7.13], [-2.72, -7.0, 7.16], [-0.0, -12.02, 7.17], [2.73, -8.97, 7.17], [2.73, -9.38, 9.89], [-0.0, -11.6, 9.89], [-5.45, -6.99, 9.85], [-5.46, -5.02, 9.84], [0.0, -8.97, 9.85], [0.0, -9.37, 12.61], [2.73, -11.61, 12.61], [0.0, 0.0, 12.61], [0.0, -12.0, 12.61], [2.73, -8.98, 12.61], [2.73, -9.37, 15.33], [0.0, -11.61, 15.33], [-5.45, -6.99, 15.33], [-5.45, -5.01, 15.33], [0.0, -8.98, 15.33], [0.0, -9.37, 18.06], [2.73, -11.61, 18.06], [0.0, 0.0, 18.06], [0.0, -12.0, 18.06], [2.73, -8.98, 18.06], [2.72, -9.37, 20.78], [-0.0, -11.6, 20.78], [-5.45, -7.0, 20.8], [-5.45, -5.03, 20.8], [0.0, -8.97, 20.84], [0.0, -9.42, 23.57], [2.73, -11.59, 23.48], [8.17, -7.0, 23.44], [-0.0, -12.02, 23.47], [2.72, -8.97, 23.51], [4.41, -7.04, 48.83], [6.45, -8.19, 47.59], [6.45, -8.2, 44.79], [4.4, -7.04, 43.54], [6.45, -8.19, 40.41], [4.4, -7.04, 39.17], [4.4, -7.04, 36.37], [6.45, -8.19, 35.13], [4.4, -7.04, 32.0], [6.45, -8.2, 30.76], [6.46, -8.21, 27.98], [4.44, -7.04, 26.7], [2.36, -3.54, 48.83], [4.41, -4.69, 47.59], [4.4, -4.7, 44.79], [2.36, -3.55, 43.54], [4.4, -4.7, 40.41], [2.36, -3.54, 39.17], [2.36, -3.54, 36.37], [4.4, -4.7, 35.13], [2.36, -3.55, 32.0], [4.4, -4.7, 30.76], [4.41, -4.7, 27.96], [2.36, -3.56, 26.73], [-7.86, -7.04, 48.83], [-5.82, -8.19, 47.59], [-5.82, -8.2, 44.79], [-7.87, -7.04, 43.54], [-5.82, -8.19, 40.41], [-7.87, -7.04, 39.17], [-7.87, -7.04, 36.37], [-5.82, -8.19, 35.13], [-7.87, -7.04, 32.0], [-5.82, -8.2, 30.78], [-5.83, -8.23, 28.01], [-7.85, -7.05, 26.76], [-1.73, -10.53, 48.83], [0.32, -11.69, 47.59], [0.31, -11.69, 44.79], [-1.73, -10.54, 43.54], [0.31, -11.69, 40.41], [-1.73, -10.54, 39.17], [-1.73, -10.54, 36.37], [0.31, -11.69, 35.13], [-1.73, -10.54, 32.0], [0.31, -11.69, 30.76], [0.32, -11.7, 27.98], [-1.72, -10.54, 26.72], [-3.77, -7.04, 48.83], [-1.73, -8.19, 47.59], [-1.73, -8.2, 44.79], [-3.78, -7.04, 43.54], [-1.73, -8.19, 40.41], [-3.78, -7.04, 39.17], [-3.78, -7.04, 36.37], [-1.73, -8.19, 35.13], [-3.78, -7.04, 32.0], [-1.74, -8.2, 30.75], [-1.75, -8.19, 27.95], [-3.82, -7.05, 26.73], [2.36, -10.53, 48.83], [-3.77, -4.69, 47.59], [-3.78, -4.7, 44.79], [2.36, -10.54, 43.54], [-3.78, -4.7, 40.41], [2.36, -10.54, 39.17], [2.36, -10.54, 36.37], [-3.78, -4.7, 35.13], [2.36, -10.54, 32.0], [-3.78, -4.7, 30.76], [-3.79, -4.71, 27.97], [2.35, -10.54, 26.72], [0.32, -7.04, 48.83], [2.36, -8.19, 47.59], [2.36, -8.2, 44.79], [0.31, -7.04, 43.54], [2.36, -8.19, 40.41], [0.31, -7.04, 39.17], [0.31, -7.04, 36.37], [2.36, -8.19, 35.13], [0.31, -7.04, 32.0], [2.36, -8.2, 30.74], [2.37, -8.18, 27.93], [0.3, -7.04, 26.68], [-1.73, -3.54, 48.83], [0.32, -4.69, 47.59], [0.31, -4.7, 44.79], [-1.73, -3.55, 43.54], [0.31, -4.7, 40.41], [-1.73, -3.54, 39.17], [-1.73, -3.54, 36.37], [0.31, -4.7, 35.13], [-1.73, -3.55, 32.0], [0.31, -4.7, 30.76], [0.31, -4.7, 27.97], [-1.74, -3.55, 26.72]], "largest_force_eV_per_A": 0.037}, "run_times": ["structure search with the learned potential PET-MAD and D3 (201 atoms): 391 s on 16 vCPUs (AMD EPYC).", "r²SCAN+rVV10 potentials and edges of a bulk crystal in our DFT code, 2 runs (5 to 8 atoms): 7 to 8 s each on 16 vCPUs (AMD EPYC, Intel Xeon).", "HSE06 band edges of a bulk crystal in our DFT code, 2 runs (5 to 8 atoms): 10 to 14 s each on 16 vCPUs (AMD EPYC, Intel Xeon).", "r²SCAN+rVV10 relaxation of a slab in our DFT code, 3 runs (96 to 201 atoms): 89 to 958 s each on 16 vCPUs (AMD EPYC).", "r²SCAN+rVV10 single point of a slab in our DFT code, 3 runs (96 to 201 atoms): 52 to 351 s each on 16 vCPUs (AMD EPYC)."]}